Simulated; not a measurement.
{"material": "Fddd BaAu₂P₄(001) on F-43m ScAuSn(110)", "family": "junctions of semiconductors and insulators", "design": {"substrate": "ScAuSn", "film": "BaAu2P4", "fit": 1}, "method": "One abrupt interface between two stoichiometric slabs in vacuum, at 0 K, with the film strained to the substrate. Indices are on the axes of each space group's standard setting. Each crystal was relaxed beforehand in r²SCAN+rVV10 in VASP. The learned potential PET-MAD ranked its faces and endings, and with D3 chose the arrangement, and but for magnetic metals and some other magnets set the film's thinning and inner displacements and each slab's far face, which DFT holds as they are. r²SCAN+rVV10 in our DFT code (PAW, 480 eV, dipole correction) relaxed up to 6 Å on each side of the interface, and the same atoms of each slab alone, for up to three pairs of endings. The values are those of the pair with the highest work of separation less the cost of its two cuts, which is the potential's less what the bare slabs gain in DFT. A further search with PET-MAD and D3 then tried BaAu₂P₄(001) with another cut, which needs a doubled cell. Its best pair of endings was relaxed in the same way, with its next if that was within 0.5 J/m², unless the potential put them over 1.5 J/m² behind the first search's best. They're ranked against single points of the first search's leading pair on that build, whose relaxed bare substrate they use where they share it. In that ranking the cuts' costs are from the bare slabs' DFT energies, with the potential's allowance for one face of a slab having relaxed more than the other. Any lead of under 0.4 J/m² then counts as a tie. Band edges are those of the unstrained bulk crystals in HSE06, plus any spin–orbit shift, lined up by the atoms' potentials in each slab's middle, and followed to the interface along any field there. The spin–orbit shifts of ScAuSn are HSE06's own, on that build. They're how far the whole zone's edges move, against the mean potential, when the coupling is turned on. The spin–orbit shifts of BaAu₂P₄ are from r²SCAN in VASP.", "check_against_measurements": {"summary": "The valence offsets were compared with published measurements on 103 pairs, whatever face was measured, and the conduction offsets on 40, many of them derived from measured gaps. They were 0.91 and 0.93 eV off (root mean square). Half of the valence offsets were within 0.38 eV, but 19 missed by over 1 eV, and the worst by 3.9 eV. Sorted afterwards, those with a face that is said to be made neutral by a partly filled plane, or with a warning of a field, did no better than predicting no change, and those with a gap of over 6 eV were about 1.2 eV off. The work and the dipole are unchecked. About a fifth of the library was added after this comparison: most of its magnets, ordered alloys and semimetals, every crystal of over 24 atoms, and those with Pr, Nd or a noble gas.", "properties": {"valence offset": {"bar": "missed, with a mean error in a change of 0.92 eV, against a bar of 0.35 and 1.76 for predicting no change", "least_change_taken_as_resolved": "0.95 eV"}, "conduction offset": {"bar": "missed, with a mean error in a change of 0.70 eV, against a bar of 0.35 and 1.42 for predicting no change", "least_change_taken_as_resolved": "0.95 eV"}}}, "known_limit": "Our DFT code often warns that a k-mesh, which is shifted off Γ, lacks the crystal's symmetry. For 107 bulk crystals with that warning, the HSE06 gaps were within 0.1 eV of VASP's. Its effect on the slabs is untested.", "warnings": ["Nothing tests how far the two crystals would react in time, or whether this interface could be grown. Other faces, endings or oxygen contents can give very different values."], "caution": "Some of these results are doubtful; see the notes after them.", "substrate": {"formula": "ScAuSn", "space_group": "F-43m", "lattice_lengths_A": [6.45, 6.45, 6.45], "face": "(110)", "cells_in_the_ending": 1, "outer_planes_before_relaxing": "ScAuSn, ScAuSn at 2.3 Å", "on_the_relaxed_bare_face": "each element's outermost atom lies at a depth of 0.0 Å for Sn, 0.3 Å for Sc and 0.3 Å for Au", "hse06_gap_eV": 0.16, "r2scan_rvv10_gap_without_spin_orbit_coupling_eV": 0.22, "spin_orbit_coupling_included": true, "bare_ionisation_energy_eV": 4.16, "bare_electron_affinity_eV": 4.0}, "film": {"formula": "BaAu2P4", "space_group": "Fddd", "lattice_lengths_A": [6.518, 8.895, 21.862], "face": "(001)", "cells_in_the_ending": 1, "outer_planes_before_relaxing": "AuP₂, Ba at 1.9 Å", "on_the_relaxed_bare_face": "each element's outermost atom lies at a depth of 0.0 Å for P, 0.3 Å for Au and 1.9 Å for Ba", "note": "The lattice lengths are the unstrained crystal's, and the bare levels the strained film's.", "hse06_gap_eV": 0.75, "r2scan_rvv10_gap_without_spin_orbit_coupling_eV": 0.48, "spin_orbit_coupling_included": true, "bare_ionisation_energy_eV": null, "bare_electron_affinity_eV": null}, "fit": "2 cells of BaAu₂P₄(001) on 2 of ScAuSn(110), with [100] along [001], in 58.8 Å² and 130 atoms; the film is strained by +2.5% and −1.0% in the plane and −0.4% along its normal", "values": {"valence_offset_eV": -0.49, "conduction_offset_eV": 0.11, "work_of_separation_J_per_m2": 1.94, "shortest_distance_across_A": 2.54, "interface_dipole_eV": null, "alignment": "between types I and II, as the two conduction edges are nearly level"}, "standard_errors": {}, "definitions": {"valence_offset_eV": "The film's valence edge less the substrate's.", "conduction_offset_eV": "The film's conduction edge less the substrate's.", "work_of_separation_J_per_m2": "The energy to part the interface into two relaxed slabs, with the film still strained.", "shortest_distance_across_A": "The shortest distance between an atom of the substrate and one of the film.", "interface_dipole_eV": "How far joining raises the film's levels against the substrate's, from where a common vacuum level puts them."}, "search": ["the learned potential PET-MAD, with D3's dispersion, relaxed 32 placings in its first search and 32 more in its further one, and has a work of separation of 1.98 J/m² for the reported placing", "ScAuSn ends, before relaxing and in one cell of its face, in ScAuSn, ScAuSn at 2.3 Å", "BaAu₂P₄ ends, before relaxing and in one cell of its face, in AuP₂, Ba at 1.9 Å"], "other_endings": null, "bonding": "shortest distance across 2.54 Å (P–Au, the film's atom first); contacts within 1.17 times their covalent radii and 0.7 Å of both atoms' shortest: P–Au 3.4 per nm² at 2.54–2.67 Å, P–Sn 1.7 per nm² at 2.57 Å, P–Sc 6.8 per nm² at 2.60–2.87 Å, Au–Sn 3.4 per nm² at 2.72–2.89 Å, Au–Sc 5.1 per nm² at 2.84–3.23 Å, Au–Au 3.4 per nm² at 2.94–3.05 Å", "structure": {"cell_A": [[0.0, 6.45, 0.0], [-9.121, 0.0, 0.0], [0.0, 0.0, 61.44]], "symbols": "Sc Au Sn Sc Au Sn Sc Au Sn Sc Au Sn Sc Au Sn Sc Au Sn Sc Au Sn Sc Au Sn Sc Au Sn Sc Au Sn Sc Au Sn Sc Au Sn Sc Au Sn Sc Au Sn Sc Au Sn Sc Au Sn Sc Au Sn Sc Au Sn Sc Au Sn Sc Au Sn Au P P Ba P P Au Au P P Ba P P Au Au P P Ba P P Au Au P P Ba P P Au Au P P Ba P P Au Au P P Ba P P Au Au P P Ba P P Au Au P P Ba P P Au Au P P Ba P P Au Au P P Ba P P Au", "substrate_atoms": 60, "positions_from_the_learned_potential_A": [[-2.28, 3.28, 6.87], [-4.56, 4.96, 6.82], [-2.29, 0.13, 6.54], [-4.56, 0.0, 9.04], [-2.28, 1.58, 9.07], [-4.56, 3.2, 9.05], [-2.28, 3.22, 11.34], [-4.56, 4.84, 11.34], [-2.28, 0.0, 11.34], [-0.0, 0.0, 13.62], [-2.28, 1.61, 13.62], [-4.56, 3.22, 13.62], [-2.28, 3.22, 15.9], [-0.0, 4.84, 15.9], [-2.28, 0.0, 15.9], [-4.56, 0.0, 18.18], [-2.28, 1.61, 18.18], [-0.0, 3.22, 18.18], [-2.28, 3.22, 20.46], [-4.56, 4.84, 20.46], [-2.28, 0.0, 20.46], [-4.56, 0.0, 22.74], [-2.28, 1.61, 22.74], [-4.56, 3.22, 22.74], [-2.27, 3.23, 24.99], [-4.56, 4.81, 25.03], [-2.28, 6.42, 25.02], [-4.62, 6.27, 27.39], [-2.21, 1.53, 27.25], [-4.5, 2.99, 27.21], [-6.84, 3.28, 6.87], [-0.0, 4.96, 6.82], [-6.85, 0.13, 6.54], [-9.12, 0.0, 9.04], [-6.84, 1.58, 9.07], [-0.0, 3.2, 9.05], [-6.84, 3.22, 11.34], [0.0, 4.84, 11.34], [-6.84, 0.0, 11.34], [-4.56, 0.0, 13.62], [-6.84, 1.61, 13.62], [0.0, 3.22, 13.62], [-6.84, 3.22, 15.9], [-4.56, 4.84, 15.9], [-6.84, 0.0, 15.9], [0.0, 0.0, 18.18], [-6.84, 1.61, 18.18], [-4.56, 3.22, 18.18], [-6.84, 3.22, 20.46], [0.0, 4.84, 20.46], [-6.84, 0.0, 20.46], [0.0, 0.0, 22.74], [-6.84, 1.61, 22.74], [0.0, 3.22, 22.74], [-6.84, 3.24, 24.98], [-9.11, 4.9, 24.96], [-6.83, 6.44, 25.04], [-8.97, 6.29, 27.57], [-6.88, 1.64, 27.23], [-0.14, 3.25, 27.12], [-7.01, 0.09, 54.9], [-5.7, 4.61, 54.76], [-8.31, 2.01, 54.7], [-4.72, 1.71, 53.14], [-8.26, 1.34, 51.39], [-5.76, 5.32, 51.39], [-7.0, 3.33, 51.25], [-0.17, 4.95, 49.53], [-3.48, 3.71, 49.36], [-1.4, 2.96, 49.36], [-7.01, 3.33, 47.66], [-1.42, 3.72, 45.96], [-3.48, 2.95, 45.96], [-0.17, 1.72, 45.8], [-7.01, 3.33, 44.08], [-5.76, 1.33, 43.92], [-8.25, 5.33, 43.92], [-4.72, 4.94, 42.21], [-8.25, 4.57, 40.51], [-5.76, 2.1, 40.51], [-7.01, 0.11, 40.34], [-4.73, 4.95, 38.64], [-8.04, 3.71, 38.47], [-5.96, 2.96, 38.48], [-2.45, 3.33, 36.77], [-5.98, 3.72, 35.07], [-8.04, 2.95, 35.07], [-4.73, 1.72, 34.91], [-6.98, 0.13, 33.23], [-5.76, 4.58, 33.04], [-8.26, 2.09, 33.05], [-0.1, 4.96, 31.54], [-8.07, 1.46, 29.56], [-5.95, 5.61, 29.54], [-7.56, 3.93, 29.06], [-2.44, 3.31, 54.9], [-1.14, 1.38, 54.76], [-3.75, 5.24, 54.7], [-0.16, 4.93, 53.14], [-3.7, 4.57, 51.39], [-1.2, 2.1, 51.39], [-2.44, 0.1, 51.25], [-4.73, 1.72, 49.53], [-8.04, 0.48, 49.36], [-5.96, 6.18, 49.36], [-2.45, 0.11, 47.66], [-5.98, 0.5, 45.96], [-8.04, 6.17, 45.96], [-4.73, 4.95, 45.8], [-2.45, 0.11, 44.08], [-1.2, 4.56, 43.92], [-3.69, 2.11, 43.92], [-0.16, 1.72, 42.21], [-3.69, 1.34, 40.51], [-1.2, 5.32, 40.51], [-2.45, 3.33, 40.34], [-0.17, 1.72, 38.64], [-3.48, 0.48, 38.47], [-1.4, 6.18, 38.48], [-7.01, 0.11, 36.77], [-1.42, 0.5, 35.07], [-3.48, 6.17, 35.07], [-0.17, 4.95, 34.91], [-2.5, 3.31, 33.16], [-1.21, 1.35, 33.04], [-3.7, 5.33, 33.02], [-4.93, 1.78, 31.2], [-4.13, 4.35, 29.36], [-1.16, 1.38, 29.57], [-2.3, 5.8, 29.21]], "relaxed_positions_A": [[-2.28, 3.28, 6.87], [-4.56, 4.96, 6.82], [-2.29, 0.13, 6.54], [-4.56, 0.0, 9.04], [-2.28, 1.58, 9.07], [-4.56, 3.2, 9.05], [-2.28, 3.22, 11.34], [-4.56, 4.84, 11.34], [-2.28, 0.0, 11.34], [0.0, 0.0, 13.62], [-2.28, 1.61, 13.62], [-4.56, 3.22, 13.62], [-2.28, 3.22, 15.9], [0.0, 4.84, 15.9], [-2.28, 0.0, 15.9], [-4.56, 0.0, 18.18], [-2.28, 1.61, 18.18], [0.0, 3.22, 18.18], [-2.28, 3.22, 20.46], [-4.56, 4.84, 20.46], [-2.28, 0.0, 20.46], [-4.56, 0.0, 22.74], [-2.28, 1.61, 22.74], [-4.56, 3.22, 22.74], [-2.26, 3.22, 24.96], [-4.57, 4.82, 25.0], [-2.26, 6.41, 24.99], [-4.52, 6.34, 27.31], [-2.26, 1.57, 27.18], [-4.5, 3.12, 27.23], [-6.84, 3.28, 6.87], [-0.0, 4.96, 6.82], [-6.85, 0.13, 6.54], [-9.12, 0.0, 9.04], [-6.84, 1.58, 9.07], [-0.0, 3.2, 9.05], [-6.84, 3.22, 11.34], [0.0, 4.84, 11.34], [-6.84, 0.0, 11.34], [-4.56, 0.0, 13.62], [-6.84, 1.61, 13.62], [0.0, 3.22, 13.62], [-6.84, 3.22, 15.9], [-4.56, 4.84, 15.9], [-6.84, 0.0, 15.9], [0.0, 0.0, 18.18], [-6.84, 1.61, 18.18], [-4.56, 3.22, 18.18], [-6.84, 3.22, 20.46], [0.0, 4.84, 20.46], [-6.84, 0.0, 20.46], [0.0, 0.0, 22.74], [-6.84, 1.61, 22.74], [0.0, 3.22, 22.74], [-6.86, 3.23, 25.06], [-9.09, 4.85, 25.02], [-6.85, 6.45, 25.02], [-9.04, 6.55, 27.42], [-6.76, 1.65, 27.27], [-0.66, 3.71, 27.49], [-7.02, -0.03, 54.9], [-5.71, 4.49, 54.76], [-8.32, 1.9, 54.7], [-4.73, 1.59, 53.14], [-8.27, 1.23, 51.39], [-5.77, 5.21, 51.39], [-7.02, 3.21, 51.25], [-0.18, 4.83, 49.53], [-3.5, 3.6, 49.36], [-1.42, 2.84, 49.36], [-7.02, 3.22, 47.66], [-1.43, 3.61, 45.96], [-3.5, 2.84, 45.96], [-0.18, 1.61, 45.8], [-7.02, 3.22, 44.08], [-5.78, 1.22, 43.92], [-8.27, 5.22, 43.92], [-4.74, 4.83, 42.21], [-8.26, 4.45, 40.51], [-5.78, 1.98, 40.51], [-7.02, -0.01, 40.34], [-4.74, 4.83, 38.64], [-8.06, 3.6, 38.47], [-5.98, 2.84, 38.48], [-2.46, 3.22, 36.78], [-5.99, 3.61, 35.07], [-8.06, 2.84, 35.07], [-4.75, 1.61, 34.91], [-7.0, 0.03, 33.17], [-5.78, 4.47, 33.02], [-8.28, 2.0, 33.02], [-0.19, 4.82, 31.5], [-8.2, 1.85, 29.35], [-5.98, 5.86, 29.4], [-7.49, 4.13, 28.9], [-2.46, 3.2, 54.9], [-1.15, 1.27, 54.76], [-3.76, 5.12, 54.7], [-0.17, 4.82, 53.14], [-3.71, 4.45, 51.39], [-1.21, 1.98, 51.39], [-2.46, -0.01, 51.25], [-4.74, 1.61, 49.53], [-8.06, 0.37, 49.36], [-5.98, 6.07, 49.36], [-2.46, -0.01, 47.66], [-5.99, 0.38, 45.96], [-8.06, 6.06, 45.96], [-4.75, 4.83, 45.8], [-2.46, -0.01, 44.08], [-1.21, 4.45, 43.92], [-3.71, 1.99, 43.92], [-0.18, 1.6, 42.21], [-3.7, 1.23, 40.51], [-1.22, 5.21, 40.51], [-2.46, 3.22, 40.34], [-0.18, 1.61, 38.64], [-3.5, 0.37, 38.47], [-1.42, 6.07, 38.48], [-7.02, -0.01, 36.78], [-1.43, 0.38, 35.07], [-3.5, 6.06, 35.07], [-0.18, 4.83, 34.91], [-2.51, 3.2, 33.17], [-1.22, 1.22, 33.03], [-3.72, 5.24, 33.0], [-4.82, 1.81, 31.16], [-4.19, 4.53, 29.36], [-1.23, 1.37, 29.64], [-2.14, 5.7, 28.97]], "largest_force_eV_per_A": 0.068}, "notes_on_the_results": {"warnings": ["The comparison with measurements had no search of the whole zone, and took every spin–orbit shift from r²SCAN, so it doesn't test how the edges of ScAuSn are found here."], "why_null": "Values of bare_ionisation_energy_eV, bare_electron_affinity_eV, interface_dipole_eV and other_endings that aren't known to be sound are left out."}, "run_times": ["structure search with the learned potential PET-MAD and D3 (130 atoms): 302 s on 16 vCPUs (Intel Xeon).", "r²SCAN+rVV10 potentials and edges of a bulk crystal in our DFT code, 2 runs (3 to 14 atoms): 4 to 11 s each on 16 vCPUs (AMD EPYC).", "HSE06 band edges of a bulk crystal in our DFT code, 2 runs (3 to 14 atoms): 10 to 13 s each on 16 vCPUs (AMD EPYC).", "r²SCAN+rVV10 relaxation of a slab in our DFT code, 3 runs (60 to 130 atoms): 144 to 638 s each on 16 vCPUs (AMD EPYC, Intel Xeon).", "r²SCAN+rVV10 single point of a slab in our DFT code, 3 runs (60 to 130 atoms): 24 to 195 s each on 16 vCPUs (AMD EPYC, Intel Xeon).", "structure search with the learned potential PET-MAD and D3 (130 atoms): 287 s on 16 vCPUs (AMD EPYC).", "r²SCAN+rVV10 single point of a slab in our DFT code, 2 runs (130 atoms): 85 to 342 s each on 16 vCPUs (AMD EPYC, Intel Xeon).", "r²SCAN+rVV10 single point of a slab in our DFT code, 3 runs (60 to 70 atoms): 36 to 51 s each on 8 vCPUs (AMD EPYC).", "potentials and band edges of a bulk crystal in our DFT code, in r²SCAN+rVV10, 2 runs (3 to 14 atoms): 6 s each on 16 vCPUs (AMD EPYC).", "r²SCAN+rVV10 relaxation of a slab in our DFT code, 2 runs (70 to 130 atoms): 60 to 274 s each on 16 vCPUs (AMD EPYC).", "energies of bare slabs, with their faces cut and relaxed, in the learned potential PET-MAD with D3 (70 atoms): 64 s on 4 vCPUs (AMD EPYC).", "HSE06 band edges of ScAuSn, at listed points and over the zone, in our DFT code (3 atoms): 11 s on 16 vCPUs (AMD EPYC).", "HSE06 band edges of ScAuSn over the zone, without and with spin–orbit coupling, each started from r²SCAN, in our DFT code (3 atoms): 75 s on 16 vCPUs (Intel Xeon).", "HSE06 band edges of BaAu₂P₄, at listed points and over the zone, in our DFT code (14 atoms): 24 s on 16 vCPUs (Intel Xeon)."]}